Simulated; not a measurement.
{"property": "structure and energy of a dislocation's core", "host": "AlAs", "host_structure": "zinc-blende", "dislocation": "30° Shockley partial", "burgers_vector": "1/6⟨112⟩, 2.32 Å long", "line": "⟨110⟩", "glide_plane": "{111}", "form": "glide set, with its core atoms paired along the line", "series": "The 30° Shockley partial by host and by form, and the dislocations of AlAs.", "cell": "A periodic cell of 288 atoms, 8.0 Å long along the line, has two straight dislocations of opposite sign, joined by a ribbon of intrinsic stacking fault. Each lies 19 Å from the nearest other, and the cell was strained to cancel its mean stress, except along the line. The two cores are chemically unlike, and can carry opposite charges, which shifts each one's electrostatic potential.", "method": "Plane-wave PAW DFT, at 0 K, with no vibrations or spin–orbit coupling. Every run has a cutoff of 330 eV (the middle of its fade, and below the program's default for many elements), with the DFT code's larger frozen core for As, and Gaussian smearing of 0.01 eV. r²SCAN relaxed the structures, at its own lattice. The values in HSE06 and a dielectric-dependent r²SCAN hybrid (12.1% exact exchange, which is 1/ε∞ in r²SCAN) are single points on those. Each supercell's energy follows the DFT code's search for lower electronic states, magnetic ones included. Forces are under 0.005 eV/Å on a 1×1×2 k-mesh that is shifted by a quarter step. The final energies and bands are on Γ-centred meshes, of 1×1×6 in r²SCAN, and 1×1×4 in HSE06 and the dielectric-dependent r²SCAN hybrid.", "search": "Classical potentials, fitted to other crystals of this sort or to this one, relaxed 693 starts from elasticity, some after heating. DFT relaxed 3 of their low or well-known forms. The learned potential PET-MAD then relaxed 320 random leaps from the lowest, and DFT relaxed 3 of its other forms. Only neutral, stoichiometric cells of this period were tried.", "definition": "Energies are for each Å of one dislocation, as the mean of the two. The excess is over the same atoms in the perfect crystal, and depends on this cell. The core's energy is that less the array's anisotropic elastic energy and the fault's, such that a lone dipole of width d along x has 2 E_core + 2 K ln(d/b) + γd. So it depends on the choice of b as the core's radius. The excess volume is the cell's over the crystal's for the same atoms, at the crystal's length along the line. Forms are compared by the core's energy, with r²SCAN's elastic and fault energies in every method.", "known_errors": "This kind of calculation missed its check against measurements. Only 4 of 11 HSE06 level depths were within a factor of 1.5 (median error 61%), and those of partials in CdTe, ZnSe and GaN, which charge each other in these cells, were 680–850% too deep. r²SCAN matched 9 of 11 imaged forms, no better than guessing, missing AlN's edge and GaN's mixed core. Two spacings in CdTe were 1% and 11% too wide. Energies and bond lengths are unchecked. For the lowest forms of 12 partials and Lomer dislocations, a cell with 1.8 times the atoms changed the core's energy by 0.005 eV/Å (2%) on average, and the array's HSE06 gap by 0.05 eV (5%). Split and metallic cores can change several times as much. In 19 random cases, twice as many leaps from another seed found a lower form twice, by up to 0.015 eV/Å (4%), and once missed the first search's, by 0.07 eV/Å (12%). In 58 tests of r²SCAN, PBEsol and RPBE on small cells, these settings gave forces within 0.5% of those at 600 eV with the default cores.", "excess_energy_eV_per_ang": {"r²SCAN": 0.419, "HSE06": 0.405, "dielectric-dependent r²SCAN hybrid": 0.433}, "in_r²SCAN": {"core_energy_eV_per_ang": 0.184, "elastic_energy_eV_per_ang": 0.219, "prefactor_K_eV_per_ang": 0.124, "fault_energy_mJ_per_m2": 27, "excess_volume_ang3_per_ang": 1.3, "crystal": {"lattice_ang": {"a": 5.68}, "stiffness_GPa": {"C11": 116, "C12": 55, "C44": 58}}}, "forms": {"energy_over_r²SCAN's_lowest_form_eV_per_ang": {"glide set, with its core atoms paired along the line": {"r²SCAN": 0.0, "HSE06": 0.0, "dielectric-dependent r²SCAN hybrid": 0.0}, "As core: another bonding, which relaxed from the start 'shuffle set, without the glide set's core column'; Al core: shuffle set, without the glide set's core column": {"r²SCAN": 0.414, "HSE06": 0.417, "dielectric-dependent r²SCAN hybrid": 0.428}}, "agreement": "No method puts another form more than 0.005 eV/Å below r²SCAN's lowest.", "caution": "Some of these results are doubtful; see the notes after them.", "starts_that_gave_no_form_of_their_own": {"glide set, unreconstructed": "It became like the form: glide set, with its core atoms paired along the line."}, "notes_on_the_results": {"caution": ["The forms' two cores ended from 19 to 24 Å apart along x. The elastic term makes up for that only roughly: one 60° core of Si differed by 0.06 eV/Å (18%) between 17 and 21 Å."]}}, "Kohn_Sham_levels": {"about": "In eV above the perfect crystal's valence edge, as the potential at the atoms farthest from the cores places it, and at the mesh's k-points. Each lowest_empty_level includes any fall that r²SCAN finds on a mesh with 3×3 points across the line, which catches valleys away from Γ. They include the shifts from the array's strain and its fault. Where has_gap is false, bands overlap or are partly filled. bands has up to four filled and four empty ones that reach into the gap (in a magnetic cell each is one spin's), each as its lowest and highest level, its filling, and at its end nearest mid-gap its shares within 2.3 bonds of the Al core and the As core (where an even spread gives 0.11).", "r²SCAN": {"crystal's_gap": 1.81, "highest_filled_level": 0.68, "lowest_empty_level": 1.4, "has_gap": true}, "HSE06": {"crystal's_gap": 2.09, "highest_filled_level": 0.68, "lowest_empty_level": 1.83, "has_gap": true, "bands": [[-0.26, 0.06, 1.0, 0.29, 0.02], [-0.1, 0.09, 1.0, 0.29, 0.04], [-0.09, 0.16, 1.0, 0.3, 0.04], [0.32, 0.68, 1.0, 0.93, 0.0], [1.83, 2.07, 0.0, 0.0, 0.86]]}, "dielectric-dependent r²SCAN hybrid": {"crystal's_gap": 2.35, "highest_filled_level": 0.71, "lowest_empty_level": 1.96, "has_gap": true}}, "structure_in_r²SCAN": {"about": "z is along the line, and y normal to {111}. The atoms nearest to a core are given as element, x, y and z in Å from its middle, and Löwdin charge in e (less the cell's mean). Atoms count as bonded within 1.2 times the crystal's bond, and like ones that share no unlike neighbour within 1.22 times their covalent radii's sum and 1.4 bonds (1.5 if both lack a neighbour). A core is named after the element of most of its oddly bonded atoms.", "cell_ang": [[21.47, -19.69, 0.96], [20.37, 19.69, -0.88], [0.0, 0.0, 8.03]], "Al core": {"period_ang": 8.03, "in_8.03_ang_of_line": {"rings_of_3_4_5_or_7_atoms": {"5": 3}, "atoms_without_their_four_usual_neighbours": {"Al bonded to 1 Al and 3 As": 2}}, "shortest_and_longest_bonds_ang": {"Al–As": [2.41, 2.56], "Al–Al": [2.59, 2.59]}, "least_and_greatest_bond_angle_deg": [87, 128], "least_and_greatest_Voronoi_volume_percent_over_the_crystal's": [-4.9, 8.7], "atoms": ["Al 0.06 0.60 2.22 0.16", "Al 0.13 0.60 4.81 0.16", "As -1.87 -0.43 5.88 -0.36", "As 2.06 -0.45 1.14 -0.37", "As -2.07 -0.50 1.84 -0.35", "As 2.27 -0.51 5.18 -0.36", "As 0.13 2.93 5.57 -0.36", "As 0.09 2.95 1.55 -0.36", "Al -3.12 0.36 7.83 0.37", "Al -3.16 0.31 3.88 0.36", "Al -1.70 -2.87 6.24 0.36", "Al 3.32 0.36 7.22 0.38", "Al -1.73 -2.90 2.22 0.36", "Al 3.37 0.30 3.13 0.36", "Al 1.90 -2.89 0.74 0.37", "Al 1.93 -2.92 4.75 0.37", "As -0.44 -3.66 4.30 -0.36", "As -0.46 -3.67 0.29 -0.35", "Al -1.03 3.69 7.58 0.36", "Al -1.01 3.75 3.59 0.36", "As -3.26 2.79 3.74 -0.36", "As -3.30 2.81 7.75 -0.36", "Al 2.39 3.68 1.39 0.36", "Al 2.42 3.68 5.39 0.36", "As 3.51 2.78 3.36 -0.37", "As 3.51 2.82 7.39 -0.36"]}, "As core": {"period_ang": 8.03, "in_8.03_ang_of_line": {"rings_of_3_4_5_or_7_atoms": {"5": 3}, "atoms_without_their_four_usual_neighbours": {"As bonded to 3 Al and 1 As": 2}}, "shortest_and_longest_bonds_ang": {"Al–As": [2.41, 2.55], "As–As": [2.53, 2.53]}, "least_and_greatest_bond_angle_deg": [91, 125], "least_and_greatest_Voronoi_volume_percent_over_the_crystal's": [-5.0, 7.8], "atoms": ["As -0.19 -0.93 1.76 -0.17", "As -0.24 -0.92 7.26 -0.17", "Al 1.87 0.08 6.27 0.36", "Al 2.00 0.09 2.05 0.34", "Al -2.28 0.10 2.74 0.36", "Al -2.42 0.13 6.96 0.35", "As 1.61 2.48 5.70 -0.36", "As 1.66 2.51 1.66 -0.36", "As 2.96 -0.74 4.19 -0.35", "As -1.97 2.51 3.27 -0.37", "As -2.00 2.55 7.30 -0.37", "As 3.21 -0.78 0.13 -0.35", "Al 0.40 3.28 3.61 0.36", "Al 0.38 3.30 7.64 0.36", "Al -0.25 -3.33 6.63 0.34", "Al -0.22 -3.33 2.40 0.34", "As -3.35 -0.75 4.82 -0.36", "As -3.63 -0.74 0.85 -0.36", "As 0.86 -3.97 4.50 -0.35", "As 0.99 -4.21 0.47 -0.36", "Al 3.17 -3.20 4.30 0.35", "Al 3.23 -3.24 0.28 0.36", "Al -3.17 3.36 5.27 0.36", "Al -3.19 3.37 1.27 0.36"]}}, "run_times": ["r²SCAN relaxations of a clean dipole's atoms and cell, in the DFT code, 5 runs (284 to 288 atoms): 381 to 746 s each on 16 vCPUs (AMD EPYC).", "r²SCAN band edges of a clean dipole, in the DFT code, 2 runs (288 atoms): 40 to 58 s each on 16 vCPUs (AMD EPYC).", "r²SCAN band edges of a clean dipole, in the DFT code (288 atoms): 22 s on one H200.", "r²SCAN single point of a clean dipole, with a search for lower electronic states, in the DFT code (288 atoms): 309 s on 16 vCPUs (AMD EPYC).", "HSE06 single point of a clean dipole, with a search for lower electronic states, in the DFT code (288 atoms): 27 s on one H100.", "dielectric-dependent r²SCAN hybrid single point of a clean dipole, with a search for lower electronic states, in the DFT code (288 atoms): 37 s on one H100.", "r²SCAN relaxations of the stacking fault alone, in the DFT code (12 atoms): 40 s on 8 vCPUs (AMD EPYC).", "a search for other forms of the cores, with the learned potential PET-MAD, 2 runs (284 to 288 atoms): 432 to 491 s each on 16 vCPUs (AMD EPYC).", "r²SCAN single point of the perfect supercell, with a search for lower electronic states, in the DFT code (288 atoms): 151 s on 16 vCPUs (AMD EPYC).", "HSE06 single point of the perfect supercell, with a search for lower electronic states, in the DFT code (288 atoms): 22 s on one H200.", "dielectric-dependent r²SCAN hybrid single point of the perfect supercell, with a search for lower electronic states, in the DFT code (288 atoms): 31 s on one H200."]}